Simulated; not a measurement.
{"formula": "Y2IrSn4", "space_group": "Amm2", "property": "plasma frequency and Fermi velocity", "method": {"name": "r²SCAN", "program": "The DFT code and BoltzTraP2 26.3.1", "known_error": "In our tests on 28 metals, its plasma frequencies missed the measured ones by 13% in the median and were mostly too high, most of all in the magnets Fe and FeSn, at 1.7 and 2.6 times the measured."}, "notes": ["BoltzTraP2 interpolated the bands from 216 irreducible k-points. The sums over the Fermi surface are at 300 K, without spin–orbit coupling. The plasma frequency is Drude's, unscreened. All electrons are taken to have one mean free path λ, which isn't calculated. Correlations that make electrons heavier are left out."], "structure": {"cell": {"a": 4.47, "b": 4.467, "c": 17.446}, "sites": [["Y", "2a", 0, 0, 0], ["Y", "2b", 0.5, 0, 0.2153], ["Ir", "2a", 0, 0, 0.7916], ["Sn", "2a", 0, 0, 0.3696], ["Sn", "2a", 0, 0, 0.6459], ["Sn", "2b", 0.5, 0, 0.5381], ["Sn", "2b", 0.5, 0, 0.869]], "relaxed_in": "r²SCAN", "starting_structure": "a guess, made by putting other elements into a known structure and scaling its cell"}, "values": {"plasma_frequency_eV": 3.56, "rms_fermi_velocity_1e5_m_per_s": 5.1, "resistivity_times_mean_free_path_1e-16_ohm_m2": 21.2, "lowest_plasma_frequency_eV": 2.37, "highest_plasma_frequency_eV": 4.16, "resistivity_times_mean_free_path_along_best_axis_1e-16_ohm_m2": 15.1, "resistivity_times_mean_free_path_along_worst_axis_1e-16_ohm_m2": 47.4}, "ground_state": {"method": "r²SCAN", "program": "dft", "energy_above_hull_meV_per_atom": 103, "magnetic_order": "none"}, "notes_on_the_results": {"notes": ["The plasma frequency is 4.16 eV along a, 3.87 along b and 2.37 along c, with a root mean square of 3.56. On their own k-mesh, these sums have 0.46 states per eV and atom at the Fermi level.", "The resistivity times λ is 15.1 × 10⁻¹⁶ Ω m² along a, 18.4 along b and 47.4 along c, with a harmonic mean of 21.2."]}, "run_times": {"this_property": ["r²SCAN single point with band energies (7 atoms, 280 k-points, bands at 112 k-points): 29 s on 4 vCPUs (AMD EPYC).", "r²SCAN single point with band energies, 2 runs (7 atoms, 280 k-points): 15 s (bands at 320 k-points) and 19 s (bands at 216 k-points) on 16 vCPUs (AMD EPYC).", "BoltzTraP2, band interpolation and Boltzmann transport, 2 runs (7 atoms, 4 bands): 3 s (112 irreducible k-points) and 3 s (216 irreducible k-points) on 4 vCPUs (AMD EPYC).", "Together these used 11 vCPU-minutes."]}}